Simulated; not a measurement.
{"material": "amorphous La₅₀Si₅₀ oxide", "family": "silicate, aluminate and oxynitride glasses", "design": {"Al": 0, "Mg": 0, "Sr": 0, "La": 50, "Y": 0, "Sc": 0, "Ta": 0, "Ti": 0, "nitrogen": 0}, "nominal_atomic_percent": {"La": 18.18, "Si": 18.18, "O": 63.64}, "method": "One small cell of this glass, which a learned potential quenched from the melt. r²SCAN in the DFT code relaxed the atoms without spin, in a cell whose volume the potential had set, and HSE06 was run on the result. A gap lies between a cell's highest filled and lowest empty levels at Γ, so tail and defect states count. The formation energy is from the elements' crystals and O₂ and N₂ molecules, with no correction. The quench is many orders of magnitude faster than any real melt's, and the glass has no hydrogen or pores, so a deposited film may be denser or lighter. This composition may crystallise or unmix when it is really melted.", "check_against_measurements": "None of these values has been checked against measurements.", "atoms_in_the_cell": {"La": 14, "O": 49, "Si": 14}, "shows_crystalline_order": false, "formation_energy_ev_per_atom": -3.359, "r2scan_gap_ev": 4.576, "hse06_gap_ev": 5.851, "relaxation": {"converged": true, "steps": 7, "energy_change_ev": -0.158, "largest_force_left_ev_per_angstrom": 0.019}, "structure_from_the_learned_potential": {"cubic_cell_side_angstrom": 10.44, "positions_angstrom": {"La": [[2.822, 5.832, 2.925], [8.284, 9.1, 1.101], [7.319, 1.503, 8.7], [8.549, 6.929, 4.049], [2.913, 3.158, 6.478], [10.196, 3.44, 3.992], [9.306, 4.965, 0.405], [3.619, 6.338, 8.712], [3.27, 9.773, 6.749], [5.494, 3.238, 2.094], [7.586, 0.002, 4.708], [0.483, 1.206, 9.477], [3.177, 9.391, 1.833], [9.629, 8.033, 7.558]], "O": [[9.864, 2.27, 2.092], [7.016, 1.783, 6.354], [4.448, 4.455, 4.159], [9.171, 5.598, 8.377], [3.142, 4.217, 1.163], [0.684, 9.574, 5.639], [3.864, 1.244, 2.613], [0.61, 4.346, 6.977], [4.03, 5.517, 6.538], [7.695, 3.182, 0.94], [1.555, 8.027, 3.464], [9.765, 5.382, 2.672], [7.643, 6.776, 0.918], [7.355, 3.128, 4.037], [4.374, 10.271, 10.232], [6.156, 4.248, 6.172], [9.469, 0.157, 7.584], [3.468, 1.133, 5.276], [7.541, 0.776, 2.293], [2.979, 4.072, 8.863], [5.386, 8.088, 0.536], [5.452, 2.208, 10.147], [6.879, 9.642, 9.44], [5.429, 5.594, 1.813], [1.689, 0.135, 3.499], [2.781, 1.925, 10.256], [1.107, 9.873, 0.683], [2.318, 7.596, 0.167], [6.813, 8.492, 3.298], [5.702, 5.923, 9.626], [5.192, 9.2, 5.283], [4.109, 1.234, 8.013], [1.975, 2.74, 4.006], [4.207, 7.774, 3.257], [9.628, 9.192, 3.352], [8.682, 3.929, 6.163], [9.709, 1.298, 5.157], [10.018, 6.435, 5.734], [8.258, 8.54, 5.802], [1.33, 9.246, 8.625], [0.823, 3.616, 10.34], [4.645, 8.525, 8.327], [9.218, 2.97, 8.558], [1.301, 1.333, 7.045], [5.955, 6.587, 4.886], [1.756, 5.19, 4.926], [8.813, 0.897, 0.094], [1.653, 6.859, 7.204], [10.025, 7.929, 10.137]], "Si": [[0.708, 9.295, 3.946], [1.1, 8.578, 10.112], [5.494, 8.051, 4.194], [0.998, 5.819, 6.184], [5.126, 5.247, 5.402], [9.493, 4.236, 7.585], [5.389, 9.072, 9.639], [8.471, 1.827, 1.45], [0.037, 0.56, 6.354], [2.786, 1.372, 3.816], [7.274, 3.214, 5.631], [6.042, 6.495, 0.64], [4.198, 1.376, 9.613], [2.428, 3.586, 10.318]]}}, "structure_relaxed_by_dft": {"cubic_cell_side_angstrom": 10.44, "positions_angstrom": {"La": [[2.629, 5.847, 2.93], [8.36, 9.107, 1.085], [7.324, 1.536, 8.753], [8.518, 6.92, 4.064], [2.922, 3.182, 6.435], [10.12, 3.433, 4.058], [9.315, 4.885, 0.459], [3.66, 6.321, 8.755], [3.275, 9.749, 6.755], [5.47, 3.314, 2.044], [7.547, 10.418, 4.707], [0.536, 1.225, 9.454], [3.208, 9.392, 1.888], [9.671, 8.008, 7.56]], "O": [[9.834, 2.384, 2.081], [7.007, 1.764, 6.402], [4.36, 4.546, 4.101], [9.186, 5.605, 8.427], [3.227, 4.331, 1.057], [0.67, 9.578, 5.653], [3.84, 1.265, 2.633], [0.537, 4.302, 6.949], [4.013, 5.635, 6.51], [7.654, 3.107, 0.891], [1.556, 8.047, 3.501], [9.866, 5.386, 2.679], [7.755, 6.826, 0.788], [7.383, 3.108, 4.065], [4.358, 10.255, 10.284], [5.966, 4.133, 6.112], [9.496, 0.132, 7.623], [3.456, 1.158, 5.27], [7.597, 0.747, 2.305], [2.986, 4.029, 8.787], [5.404, 8.029, 0.519], [5.434, 2.197, 10.115], [6.866, 9.682, 9.502], [5.732, 5.57, 1.845], [1.67, 0.147, 3.497], [2.798, 1.936, 10.292], [1.209, 9.922, 0.667], [2.326, 7.593, 0.192], [6.778, 8.472, 3.268], [5.738, 5.832, 9.632], [5.098, 9.139, 5.193], [4.064, 1.181, 8.033], [1.942, 2.768, 4.009], [4.195, 7.622, 3.2], [9.628, 9.195, 3.352], [8.548, 3.983, 6.234], [9.661, 1.276, 5.179], [9.99, 6.413, 5.73], [8.264, 8.542, 5.772], [1.471, 9.287, 8.609], [0.873, 3.648, 10.333], [4.656, 8.532, 8.355], [9.217, 2.976, 8.589], [1.269, 1.367, 7.031], [5.993, 6.558, 4.868], [1.754, 5.196, 4.974], [8.887, 0.888, 0.11], [1.568, 6.81, 7.293], [10.083, 8.07, 10.075]], "Si": [[0.691, 9.316, 3.966], [1.184, 8.632, 10.089], [5.464, 7.983, 4.132], [0.955, 5.79, 6.225], [5.07, 5.278, 5.363], [9.442, 4.248, 7.614], [5.384, 9.075, 9.676], [8.483, 1.81, 1.454], [0.015, 0.562, 6.371], [2.75, 1.394, 3.819], [7.205, 3.189, 5.657], [6.162, 6.477, 0.591], [4.178, 1.34, 9.631], [2.476, 3.601, 10.275]]}}, "run_times": ["a learned potential's quench at 7 K/ps in LAMMPS, 4 melts to a run, 4 runs (399 to 404 atoms): 3,505 to 3,559 s each on 4 vCPUs (AMD EPYC).", "a learned potential's quench of 6 small cells in LAMMPS (77 atoms): 279 s on 4 vCPUs (Intel Xeon).", "r²SCAN relaxation, 6 runs (77 atoms): 48 to 97 s each on 16 vCPUs (Intel Xeon).", "r²SCAN single point, 6 runs (77 atoms): 17 to 27 s each on 16 vCPUs (Intel Xeon).", "HSE06 single point, 6 runs (77 atoms): 116 to 242 s each on 16 vCPUs (Intel Xeon)."]}